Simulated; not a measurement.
{"property": "local vibrational modes of a defect", "host": "crystalline InGaZnO₄, with Ga and Zn ordered in rows", "formula": "InGaZnO4", "defect": "N on a site of O paired with Zn on a site of Ga", "symbol": "N_O–Zn_Ga", "charge": "+3", "space_group_of_the_host": "P2/m", "series": ["Local modes of N on a site of O paired with another defect, in crystalline InGaZnO₄, with Ga and Zn ordered in rows", "Local modes of N_O–Zn_Ga in crystalline InGaZnO₄, with Ga and Zn ordered in rows, by charge", "Local modes of N_O–Zn_Ga(+3) across hosts"], "method": "Every value is calculated by DFT, and not measured, in the plane-wave PAW program VASP 6.6.1, and is in the meta-GGA r²SCAN unless it's under another method's name. The cell has 84 sites, on the lattice of r²SCAN in our DFT code, with one mean-value k-point, a cutoff of 500 eV and the PAW files Ga_d_GW, In_d, N_GW_new, O_GW_new and Zn_GW. Its charge has a uniform background, and its forces no correction for that. Each run began with a rough one in PBEsol, from neutral atoms, whose mismatch in charge can set off a BRMIX warning there. The form and spin that it starts from were the lowest at this charge in HSE06, in a search of many sites, shapes and spins in our DFT code, on an earlier build, in which this charge is stable for some Fermi levels. That leaves out states whose carrier spreads into the host's bands. Such a search misses a lower form in about 4% of cases. r²SCAN relaxed that start, and moved the light atom (N#1) by ±0.02 Å along three axes. The other force constants began as the perfect supercell's in r²SCAN, with guessed springs for new bonds. Those that a local mode needs were then calculated, by further moves along it, until at least 95% of it lay along calculated moves. That analysis is by our own code. To compare methods, the screened hybrid HSE06 and the GGAs PBEsol and RPBE were each set to relax the defect in that cell, and to move it there along the highest of those modes, up to three (only the highest of a degenerate set), allowing for a small change in their shape. All keep that one lattice. Each method's own would change its values. There is no dispersion term, spin–orbit coupling, temperature or zero-point expansion of the lattice.", "lab_check": "For modes of heavier atoms, r²SCAN passed a check against 45 measured lines in semiconductors, with none in an oxide. It found no mode for one. Its harmonic values of the rest were 2.0% off on average and 9% at worst, and its changes between defects in one host were 8% off, with the right sign in 269 of the 270 that were over 3%. HSE06 was about 2% off, and PBEsol and RPBE 3 to 4% too low. Over both H and heavier atoms, 45 isotope shifts were 4.6% off. Most of the measured lines were read in abstracts, reviews and tables, and no mode in a gap of the host's bands was among them.", "known_error": "In 95 defects in oxides, nitrides and other crystals with wide gaps, a cell of about twice this size changed local modes by 0.5% on average and 2.6% at most, but for one that relaxed otherwise. A 2×2×2 k-mesh changed those of about 120 defects by 0.2% on average and 3% at most. Harder PAW files at 950 eV changed 115 defects' modes by 0.5% on average and 7% at most. Moving every atom changed three defects' by at most 0.2%. A mode near a band's edge can count as local in one cell and not in another, and one can be missed if it's weakly localised, above all in a gap, or if it lies mostly on a displaced neighbour. Under 1,000 cm⁻¹ HSE06's values, which come from its forces, are now and then rough. ", "definitions": "A local mode here lies outside the perfect crystal's phonon bands (over 1% above their top, or in a gap and 2.5% clear of them), and has at least 30% of its kinetic energy on the light atoms and their neighbours. The defect's other atoms may have modes of their own, which are given apart, and only where they were calculated and lie over 2% above the bands. The point group is that of the atoms within about 3 Å of the defect, to 0.05 Å. Modes that it makes degenerate are given as one, at their mean, since the cell's shape and its k-points can split them, and can lower the point group too. Wavenumbers are harmonic unless they're called anharmonic, and are for each element's commonest isotope. Whether a mode shows in infrared absorption or Raman scattering isn't calculated. A light atom's force constants and own wavenumbers are with every other atom held, along its three principal axes, and aren't lines of a spectrum. Its quartiles are those of the wavenumbers among which its kinetic energy along that axis is shared once all atoms move. Inside the host's bands these are rough, since they rest mostly on the perfect crystal's force constants, and are no sharp lines. A small v is a vacancy.", "structure_in_r²SCAN": {"shape": "One N lies between the sites, with 2 O at 1.36 Å and 1 In at 2.29 Å. One Zn lies on a 5-fold site of Ga, with 4 O at 1.89 to 2.07 Å. A 4-fold site of O is empty, 1.89 Å from the N and 2.20 Å from the Zn. Those two atoms are 2.72 Å apart. Of the host's other atoms, these have drawn together: In–O from 3.38 to 2.27 Å and In–O from 3.27 to 2.47 Å.", "point_group": "C1", "atoms_Å": {"N#1": "0.000 0.000 0.000", "O#2": "0.355 -0.376 -1.258", "O#3": "0.403 1.290 0.191", "In#4": "0.650 -0.631 2.098", "Zn#5": "-1.270 -1.505 -1.881"}, "largest_force_left_eV/Å": 0.008}, "electrons_in_r²SCAN": {"net_spin_μB": 1, "moments_in_the_atoms'_spheres_μB": {"N#1": 0.51, "O#2": 0.1, "O#3": 0.14}, "least_gap_within_one_spin_at_the_k_point_eV": 2.23, "energies_of_other_net_spins_above_it_unrelaxed_eV": {"3 μB": 2.6}}, "top_of_the_host's_phonon_bands_in_r²SCAN": "697 cm⁻¹, from the force constants of a perfect cell of 168 sites. Those lack the long-range field of the longest longitudinal optical waves, which may lie higher, or in a gap. Without that field a gap among the optical bands can also close, and a mode in it then isn't listed.", "local_modes": [{"r²SCAN_wavenumber_cm⁻¹": 1092, "degeneracy": 1, "lies": "57% above the host's phonon bands", "shares_of_its_kinetic_energy": {"N#1": 0.62, "O#2": 0.21, "O#3": 0.17}, "moves_for_a_longest_of_1": {"N#1": "-0.40 -0.49 0.77", "O#2": "0.18 -0.04 -0.51", "O#3": "0.18 0.44 -0.07"}, "changes_of_bonds_with_those_moves": {"N#1–O#2": 1.22, "N#1–O#3": 0.94, "N#1–In#4": -0.74}, "isotopes_in_r²SCAN": [{"change": "¹⁵N in place of ¹⁴N at N#1", "wavenumber_cm⁻¹": 1069, "shift_cm⁻¹": -22.6}], "by_method_cm⁻¹": {"r²SCAN": 1092, "HSE06": 1175, "PBEsol": 1080, "RPBE": 1056}, "methods'_range_as_%_of_their_mean": 10.8}, {"r²SCAN_wavenumber_cm⁻¹": 915, "degeneracy": 1, "lies": "31% above the host's phonon bands", "motion": "N#1 moves to and fro between O#2 and O#3, lengthening one distance as it shortens the other: an asymmetric stretch.", "shares_of_its_kinetic_energy": {"N#1": 0.61, "O#3": 0.23, "O#2": 0.14}, "moves_for_a_longest_of_1": {"N#1": "-0.03 -0.81 -0.59", "O#2": "-0.10 0.18 0.40", "O#3": "0.16 0.55 0.04"}, "changes_of_bonds_with_those_moves": {"N#1–O#2": -1.2, "N#1–O#3": 1.43, "N#1–In#4": 0.33}, "isotopes_in_r²SCAN": [{"change": "¹⁵N in place of ¹⁴N at N#1", "wavenumber_cm⁻¹": 896, "shift_cm⁻¹": -18.6}], "by_method_cm⁻¹": {"r²SCAN": 915, "HSE06": 1031, "PBEsol": 938, "RPBE": 892}, "methods'_range_as_%_of_their_mean": 14.7}, {"r²SCAN_wavenumber_cm⁻¹": 727, "degeneracy": 1, "lies": "4% above the host's phonon bands, but so near them that the longest longitudinal optical waves, which the cell lacks, may reach it", "motion": "It's mostly a motion of other atoms, with under a tenth of its kinetic energy on N#1.", "shares_of_its_kinetic_energy": {"O#2": 0.43, "O#3": 0.42, "N#1": 0.07}, "moves_for_a_longest_of_1": {"N#1": "0.17 0.22 -0.34", "O#2": "-0.19 -0.87 -0.45", "O#3": "-0.15 0.55 0.81"}, "changes_of_bonds_with_those_moves": {"N#1–O#2": 0.31, "N#1–O#3": 0.38, "N#1–In#4": 0.33}, "isotopes_in_r²SCAN": [{"change": "¹⁵N in place of ¹⁴N at N#1", "wavenumber_cm⁻¹": 725, "shift_cm⁻¹": -1.9}], "by_method_cm⁻¹": {"r²SCAN": 727, "HSE06": 760, "PBEsol": 719, "RPBE": 713}, "methods'_range_as_%_of_their_mean": 6.5}], "light_atoms_in_r²SCAN": [{"atom": "N#1", "neighbours_Å": {"O#2": 1.36, "O#3": 1.365, "In#4": 2.285}, "principal_axes": [{"axis": "0.38 0.44 -0.82", "force_constant_eV/Å²": 41.9, "own_wavenumber_cm⁻¹": 902, "quartiles_cm⁻¹": [400, 1090, 1090]}, {"axis": "-0.05 -0.87 -0.49", "force_constant_eV/Å²": 27.2, "own_wavenumber_cm⁻¹": 727, "quartiles_cm⁻¹": [210, 910, 910]}, {"axis": "0.92 -0.23 0.31", "force_constant_eV/Å²": 5.98, "own_wavenumber_cm⁻¹": 341, "quartiles_cm⁻¹": [260, 330, 410]}]}], "bonds_by_method_Å": {"mean from N#1 to O#2 and O#3": {"r²SCAN": 1.362, "HSE06": 1.342, "PBEsol": 1.357, "RPBE": 1.371}}, "host_crystal": {"primitive_cell_Å": ["6.6346 0.0248 0.0275", "-1.6479 2.8543 0.0000", "1.6985 0.9806 8.6074"], "supercell_matrices": {"84 sites": [[1, 2, -1], [0, -2, -1], [-1, 2, 0]]}}, "run_times": ["r²SCAN relaxation, force constants and local modes, in VASP, in the small cell (84 atoms): 10,299 s on 16 vCPUs (AMD EPYC).", "HSE06 relaxation and displacements, in VASP, in the small cell (84 atoms): 10,381 s on 32 vCPUs (AMD EPYC).", "PBEsol relaxation and displacements, in VASP, in the small cell (84 atoms): 1,902 s on 16 vCPUs (AMD EPYC).", "RPBE relaxation and displacements, in VASP, in the small cell (84 atoms): 3,095 s on 16 vCPUs (AMD EPYC).", "r²SCAN single point at another spin, in VASP, in the small cell (84 atoms): 383 s on 16 vCPUs (AMD EPYC)."]}